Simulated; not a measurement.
{"formula": "FrAu", "space_group": "Cmcm", "property": "Bader charges", "method": {"name": "r²SCAN, with Bader's analysis of the density", "program": "our DFT code", "known_error": "In our tests on over 100 crystals, our DFT code's and VASP's mean charges of an element differed by 0.01 e in the median, and by about 0.3 e at most, in perchlorates, where our DFT code's match a calculation with all the electrons."}, "notes": ["A Bader charge is not an oxidation state: in a salt it's usually smaller, and in an alloy it also counts how the atoms share the space.", "Our own script averages the atoms' charges, and gives any maximum of the density on a bond between two like atoms of a non-metal or metalloid to those atoms.", "Electrons between the atoms, as in an electride, count as an atom's unless the density has a maximum there.", "The values leave out spin–orbit coupling.", "The remaining notes are on the crystal's structure and ground state.", "Nearly all the compounds of Fr from which the hull is built are copies of like elements' compounds, so a missing competing phase is likelier than usual."], "caution": "The crystal's structure or ground state is in some doubt; see the notes after the results.", "values": {"mean_charges_e": {"Fr": 0.74, "Au": -0.74}, "mean_basin_volumes_Å3": {"Fr": 44.4, "Au": 38.5}}, "structure": {"cell": {"a": 5.141, "b": 12.873, "c": 5.018}, "sites": [["Fr", "4c", 0, 0.1432, 0.25], ["Au", "4c", 0, 0.4422, 0.25]], "relaxed_in": "r²SCAN", "starting_structure": "a guess, made by putting other elements into another crystal's structure, with its cell estimated from like compounds, by learned potentials and a fit to DFT's volumes"}, "ground_state": {"method": "r²SCAN", "program": "our DFT code", "energy_above_hull_meV_per_atom": 0, "magnetic_order": "none"}, "notes_on_the_results": {"notes": ["The remaining notes are on the crystal's structure and ground state.", "An estimate puts this formula's other structure higher. It rests on a stored DFT result in our DFT code's r²SCAN.", "The ground state's bands, in r²SCAN, touch or overlap only slightly, and that functional can close a real gap."]}, "run_times": {"this_property": ["Our DFT code, r²SCAN single point with Bader charges (4 atoms, 1,280 k-points): 81 s on 4 vCPUs (Intel Xeon)."]}}